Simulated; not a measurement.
{"step": "CHCHCHCHCH* → CHCHCH* + C2H2*", "face": "CoSi₂(110)", "method": "r²SCAN+rVV10 single points in two plane-wave PAW programs, our DFT code and VASP 6.6.1 (at 600 eV, mostly on its GW or hard potentials, with real-space projectors and from a rough start in RPBE), on a saddle and the minima on its two sides, as rev-vdW-DF2 made them from a learned potential's path. They share the slab of 90 atoms, the k-mesh and the smearing. Both values are without spin, so that they can be compared. rev-vdW-DF2 found no moment at the saddle, though r²SCAN may have a lower, magnetic state. The minima needn't be the lowest states of the reactants and products, and a star marks what is adsorbed. This tests the programs, and says nothing of the functional's own error.", "bonded": {"before": "C to 1 Co and 1 Si (×2); C to 1 Si; C to 1 Co (×2)", "top": "C to 1 Si (×2); C to 1 Co and 1 Si (×2); C to 1 Co", "after": "C to 1 Co and 1 Si (×4); C to 1 Co"}, "top_above_the_minimum_before_it_eV": {"our DFT code": 0.605, "VASP": 0.607, "difference": "0.002 eV, 0.3% of their mean size"}, "top_above_the_minimum_after_it_eV": {"our DFT code": 1.096, "VASP": 1.09, "difference": "0.006 eV, 0.5% of their mean size"}, "run_times": ["r²SCAN+rVV10 single point on a slab in our DFT code, with a search for lower electronic states, 3 runs (100 atoms): 288 to 425 s each on 16 vCPUs (Intel Xeon)."]}